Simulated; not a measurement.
{"formula": "Y5In2As", "space_group": "I4/mcm", "property": "orbital make-up of the electronic states", "method": {"name": "r²SCAN, with Löwdin's projections of the states", "program": "our DFT code", "known_error": "In our tests on 61 crystals, our DFT code and VASP agreed within 0.05 eV on a centre and 1 point on a share nine times in ten, but another choice of orbitals often changes a share by 10 to 60% of itself, and typically moves a centre by 0.1 eV, or by 0.3 for an early metal's d and 0.7 for a metal's p."}, "notes": ["Our DFT code projects the states on free atoms' orbitals, made orthogonal by Löwdin's method, and our own script averages over energy, so counts and shares are approximate.", "A shell's centre is the mean energy of the middle 80% of its filled states, over all its element's atoms, and its marks are the means around their 10% and 90% points. Its count includes its share of the bonds, so a formally empty shell has one too.", "Energies are from the Fermi level, and states are counted down to −17 eV. A shell may have gaps between its marks, so its centre is a mean and needn't be a level. Weight in a distant band can pull a mark far out, and the centre too.", "Densities of states are of both spins, and are converged to about 5%, except beside narrow peaks and in dips. Those at the Fermi level are averaged over about 0.1 eV, so beside a steep edge they take in its tail.", "The rest of the states lies in shells that aren't named, such as most elements' outer s, or in no orbital, as between the atoms. Most metals' empty p shells aren't projected on, so their neighbours' counts and shares take in part of that weight.", "The d shell of Y is wide enough to take in part of the neighbours' states, so its weight in the filled states and at the Fermi level can be too high.", "These states are calculated without spin–orbit coupling, which would split In 5p."], "values": {"filled_shells": {"Y 4d": {"electrons_per_atom": 2.0, "centre_eV": -1.7, "lower_mark_eV": -5.1, "upper_mark_eV": -0.2}, "In 5s": {"electrons_per_atom": 1.1, "centre_eV": -5.87, "lower_mark_eV": -6.9, "upper_mark_eV": -3.6}, "In 5p": {"electrons_per_atom": 2.5, "centre_eV": -1.82, "lower_mark_eV": -4.1, "upper_mark_eV": -0.7}, "As 4s": {"electrons_per_atom": 1.6, "centre_eV": -11.07, "lower_mark_eV": -11.2, "upper_mark_eV": -10.3}, "As 4p": {"electrons_per_atom": 3.9, "centre_eV": -3.13, "lower_mark_eV": -3.9, "upper_mark_eV": -1.6}}, "states_at_the_fermi_level_per_eV_per_atom": 0.62, "mean_states_per_eV_per_atom_in_ranges_from_the_fermi_level": {"−1.5 to 0 eV": 0.77, "−0.3 to 0 eV": 0.71, "0 to 0.3 eV": 0.76, "0 to 1.5 eV": 0.87}, "shares_at_the_fermi_level_percent": {"Y 4d": 81, "In 5p": 8, "As 4p": 1, "In 5s": 1, "the rest": 9}, "states_at_the_fermi_level_per_eV_per_atom_of_its_element": {"Y 4d": 0.81, "In 5s": 0.015, "In 5p": 0.2, "As 4s": 0.016, "As 4p": 0.058}}, "structure": {"cell": {"a": 8.351, "c": 12.48}, "sites": [["Y", "4c", 0, 0, 0], ["Y", "16l", 0.1566, 0.6566, 0.1519], ["In", "8h", 0.3574, 0.8574, 0], ["As", "4a", 0, 0, 0.25]], "relaxed_in": "r²SCAN", "starting_structure": "a guess, made by putting other elements into a known structure and scaling its cell"}, "ground_state": {"method": "r²SCAN", "program": "our DFT code", "energy_above_hull_meV_per_atom": 156, "magnetic_order": "none"}, "notes_on_the_results": {"notes": ["Within 1.5 eV of the Fermi level the density of states, per eV and atom and averaged over about 0.1 eV, is highest (1.39) at −1.30 eV. It stays above half of that from −1.53 to −0.98 eV, which reaches beyond those 1.5 eV. Within 1.5 eV of the Fermi level it is lowest (0.35) at −0.85 eV."]}, "run_times": {"this_property": ["Our DFT code, r²SCAN single point with density of states (16 atoms, 6×6×6 k-mesh, 11×11×11 k-mesh for the density of states): 78 s on 16 vCPUs (Intel Xeon)."]}}